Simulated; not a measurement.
{"property": "nucleation of a metal on a surface: a small cluster, flat against heaped", "metal": "Ir", "atoms": 4, "substrate": "monolayer WSe₂", "series": ["Ir clusters on monolayer WSe₂, by the number of atoms", "Clusters of 4 atoms on monolayer WSe₂, by the metal", "Clusters of 4 Ir atoms, by the substrate"], "slab": "It's one free-standing layer. Its cell has 48 atoms.", "method": "Plane-wave PAW DFT, with a dipole correction, a 2×2 k-mesh and 0.03 eV of Gaussian smearing, from which the energies are extrapolated to none. r²SCAN+rVV10 (cutoff 570 eV) chose the structures. PBEsol (420 eV) and rev-vdW-DF2 (420 eV) relaxed those again wherever they give a value, with no wider search. Each of these has its own lattice constant. HSE06+D3(BJ) (420 eV) gives single points on r²SCAN+rVV10's structures. In the DFT code each final energy had a search for lower electronic states with collinear spins, which doesn't try every magnetic order. There is no spin–orbit, zero-point or thermal term, and no vibrations were calculated. The free atom is in each method's lowest state, which needn't be the real atom's.", "search": "The learned potentials PET-MAD-S v1.6.0 and PET-OMat-S v1.0.0 (with D3) and a third one relaxed 510 random, grown and altered starts, and any that split or came within 4.3 Å of its periodic image was dropped. r²SCAN+rVV10 at 450 eV on a 1×1 k-mesh shifted off Γ began to relax 21 of their low structures, and went on with 6, of which 3 had the full settings. A potential also chose some of the relaxations' steps, but every structure here ends on DFT's own forces (at most 0.06 eV/Å, or 0.08 in the other relaxed methods).", "definitions": "A cluster is heaped if an atom sits on top of others, or stands over 1.2 Å above one and clearly further from the slab, so an upright one counts. Any other is called flat, and can be tilted, puckered or even three-dimensional. Either may be a saddle. One under which a bond of the slab has parted counts apart, as reacted. Reactions, alloying and defects weren't searched for. But for their difference, the energies are of the lower of flat and heaped, and a positive binding is a gain.", "known_errors": "This method missed our own marks against measurements. In r²SCAN+rVV10, dimers' binding on metals had a median error of 47% (0.09 eV; always guessing the measured median gives 34%), too strong in 6 of 14, with the right sign in 10 of 11 changes over 0.1 eV. Lone atoms' binding, nearly all on metals, had a median error of 26% (0.53 eV; always guessing the measured median gives 15%), too strong in 21 of 26, with the right sign in 48 of 62 changes over 0.1 eV. Whether the flat cluster of six is the lower gave the observed wetting in 50 of 59 pairs, and wrongly said 'wets' in 9 and 'does not wet' in 0, while guessing that metals alone are wetted gets 50. No nitride, silica or passivated face was among these. A search of twice the effort from another seed, on 25 random pairs of this sort, ended over 0.1 eV lower for 8 of 129 structures and as much higher for 1 (by at most 1.2 eV, or 11% of that one's binding against free atoms). It found 6 forms that the first hadn't, and missed 3. With a denser mesh (and a metal one layer thicker) or a wider sheet, the binding per atom of 12 clusters of four against free atoms moved by at most 0.09 eV (2%). Heaped less flat moved by at most 0.11 eV (10% of its mean size), but for one case whose new search missed the lowest heap, by 2.0 eV.", "doubts": ["Some of these results are doubtful; see the notes after them."], "energies_eV": {"heaped less flat, for the whole cluster (positive if flat is lower)": {"r²SCAN+rVV10": -0.71, "PBEsol": -0.89, "rev-vdW-DF2": -0.87, "HSE06+D3(BJ)": -0.8}, "binding per atom, against lone adatoms": {"r²SCAN+rVV10": 1.55, "PBEsol": 1.39, "rev-vdW-DF2": 1.52, "HSE06+D3(BJ)": 1.33}, "binding of the last atom, against a lone adatom": {"r²SCAN+rVV10": 2.47, "PBEsol": 2.23, "rev-vdW-DF2": 2.43}, "energy per atom over the bulk metal": {"r²SCAN+rVV10": 3.49, "PBEsol": 3.54, "rev-vdW-DF2": 3.35}, "binding per atom, against free atoms": {"r²SCAN+rVV10": 4.08, "PBEsol": 4.84, "rev-vdW-DF2": 4.36, "HSE06+D3(BJ)": 3.88}, "binding against two clusters, of 2 and 2 atoms": {"r²SCAN+rVV10": 3.56, "PBEsol": 3.75, "rev-vdW-DF2": 3.76, "HSE06+D3(BJ)": 3.44}}, "agreement_on_the_sign": {"heaped less flat, for the whole cluster (positive if flat is lower)": "all 4 methods agree", "binding per atom, against lone adatoms": "all 4 methods agree"}, "structures_in_r²SCAN+rVV10": {"surface_cell_ang": [[13.2, 0.0], [6.6, 11.43]], "flat": {"shape": "planar", "raised_atoms": 0, "distances_between_neighbours_ang": [2.43, 2.46, 2.46, 2.5, 2.5], "each_atom's_nearest_in_the_slab_ang": ["Se 2.36", "Se 2.30", "Se 2.37", "Se 2.36"], "heights_over_the_clean_slab's_highest_atom_but_H_ang": [2.27, 2.24, 2.24, 2.26], "largest_move_of_a_slab_atom_but_H_ang": 0.09, "bader_charge_e": -0.12, "atoms'_Hirshfeld_moments_muB": [1.1, 0.4, 1.0, 1.1], "moment_of_the_cell_muB": 4.0, "highest_filled_and_lowest_empty_level_on_the_mesh_from_the_vacuum_eV": [-4.97, -4.33], "binding_within_the_cluster_lifted_off_and_frozen_eV": 12.43, "binding_of_that_frozen_cluster_to_the_slab_eV": 3.2, "distance_to_its_periodic_image_ang": 9.7, "atoms_from_its_middle_ang": ["Ir -1.21 -0.01 0.01", "Ir 0.00 -2.16 -0.01", "Ir 0.00 2.18 -0.01", "Ir 1.21 -0.01 0.01"], "nearest_slab_atoms_ang": ["Se 0.00 -2.73 -2.24", "Se 1.73 0.17 -2.28", "Se -1.73 0.17 -2.28", "Se 0.00 3.01 -2.24"]}, "heaped": {"shape": "three-dimensional", "raised_atoms": 1, "distances_between_neighbours_ang": [2.46, 2.46, 2.46, 2.46, 2.46, 2.46], "each_atom's_nearest_in_the_slab_ang": ["Se 2.38", "Se 2.38", "Se 4.74", "Se 2.38"], "heights_over_the_clean_slab's_highest_atom_but_H_ang": [2.3, 2.3, 4.31, 2.3], "largest_move_of_a_slab_atom_but_H_ang": 0.03, "bader_charge_e": 0.11, "atoms'_Hirshfeld_moments_muB": [0.0, 0.0, 0.0, 0.0], "moment_of_the_cell_muB": 0.0, "highest_filled_and_lowest_empty_level_on_the_mesh_from_the_vacuum_eV": [-4.45, -3.95], "binding_within_the_cluster_lifted_off_and_frozen_eV": 12.04, "binding_of_that_frozen_cluster_to_the_slab_eV": 4.3, "distance_to_its_periodic_image_ang": 10.7, "atoms_from_its_middle_ang": ["Ir 1.23 0.71 -0.50", "Ir -1.23 0.71 -0.50", "Ir 0.00 0.00 1.51", "Ir 0.00 -1.42 -0.50"], "nearest_slab_atoms_ang": ["Se 0.00 -1.91 -2.83", "Se 1.66 0.96 -2.83", "Se -1.66 0.96 -2.83"]}}, "states_in_HSE06+D3(BJ)": {"flat": {"moment_of_the_cell_muB": 4.0, "highest_filled_and_lowest_empty_level_on_the_mesh_from_the_vacuum_eV": [-5.11, -4.0]}, "heaped": {"moment_of_the_cell_muB": 0.0, "highest_filled_and_lowest_empty_level_on_the_mesh_from_the_vacuum_eV": [-4.82, -3.56]}, "clean slab": {"band_edges_from_the_vacuum_on_a_3x3_mesh_through_Gamma_eV": [-5.48, -3.44]}, "D3's_part_of_heaped_less_flat_which_can_jump_with_coordination_eV": 0.34}, "lone_adatom": {"binding_against_the_free_atom_eV": {"r²SCAN+rVV10": 2.54, "PBEsol": 3.45, "rev-vdW-DF2": 2.84, "HSE06+D3(BJ)": 2.55}, "in_r²SCAN+rVV10": {"each_atom's_nearest_in_the_slab_ang": ["Se 2.34, Se 2.34, Se 2.34"], "heights_over_the_clean_slab's_highest_atom_but_H_ang": [1.13], "largest_move_of_a_slab_atom_but_H_ang": 0.23, "bader_charge_e": -0.11, "atoms'_Hirshfeld_moments_muB": [0.6], "moment_of_the_cell_muB": 1.0, "highest_filled_and_lowest_empty_level_on_the_mesh_from_the_vacuum_eV": [-4.82, -4.46]}}, "free_atom's_unpaired_electrons": {"r²SCAN+rVV10": 3.0, "PBEsol": 3.0, "rev-vdW-DF2": 3.0, "HSE06+D3(BJ)": 3.0}, "bulk_metal_cohesive_energy_eV": {"r²SCAN+rVV10": 7.58, "PBEsol": 8.38, "rev-vdW-DF2": 7.71}, "clean_slab_in_r²SCAN+rVV10": {"band_edges_from_the_vacuum_on_a_3x3_mesh_through_Gamma_eV": [-5.35, -3.64]}, "other_runs": "Those of the lone adatom, the clean slab and the other references are in this pair's record of two atoms, and each smaller cluster's in its own.", "notes_on_the_results": {"doubts": ["With 2 Ir a reacted structure lies lower in r²SCAN+rVV10, so the intact ones that the energies use are only metastable."]}, "run_times": ["relaxations with a learned potential, and not DFT, 5 runs (52 atoms): 1 to 14 s each on one shared H100.", "search for a cluster's structures on the learned potential PET-MAD-S v1.6.0 (52 atoms): 394 s on 8 vCPUs (AMD EPYC).", "search for a cluster's structures on the learned potential PET-OMat-S v1.0.0 (52 atoms): 212 s on 8 vCPUs (Intel Xeon).", "r²SCAN+rVV10 points of a first look at a cluster, in the DFT code, 10 runs (52 atoms): 165 to 361 s each on 8 vCPUs (AMD EPYC, Intel Xeon).", "r²SCAN+rVV10 points of a first look at a cluster (first steps chosen on PET-MAD-S v1.6.0, corrected to them), in the DFT code, 4 runs (52 atoms): 190 to 386 s each on 8 vCPUs (AMD EPYC, Intel Xeon).", "r²SCAN+rVV10 points of a first look at a cluster (first steps chosen on PET-OMat-S v1.0.0, corrected to them), in the DFT code, 7 runs (52 atoms): 188 to 574 s each on 8 vCPUs (AMD EPYC, Intel Xeon).", "r²SCAN+rVV10 points that relax a cluster (first steps chosen on PET-MAD-S v1.6.0, corrected to them), in the DFT code (52 atoms): 93 s on 8 vCPUs (AMD EPYC).", "r²SCAN+rVV10 points that relax a cluster, in the DFT code, 5 runs (52 atoms): 40 to 481 s each on 8 vCPUs (AMD EPYC, Intel Xeon).", "r²SCAN+rVV10 points that relax a cluster, with the search for lower states (first steps chosen on PET-MAD-S v1.6.0, corrected to them), in the DFT code (52 atoms): 563 s on 16 vCPUs (AMD EPYC).", "r²SCAN+rVV10 points that relax a cluster, with the search for lower states, in the DFT code, 2 runs (52 atoms): 1,579 to 10,164 s each on 16 vCPUs (AMD EPYC, Intel Xeon).", "PBEsol points that relax a cluster, with the search for lower states (first steps chosen on PET-MAD-S v1.6.0, corrected to them), in the DFT code (52 atoms): 382 s on 16 vCPUs (Intel Xeon 6975P-C).", "rev-vdW-DF2 points that relax a cluster, with the search for lower states (first steps chosen on PET-MAD-S v1.6.0, corrected to them), in the DFT code (52 atoms): 411 s on 16 vCPUs (Intel Xeon 6975P-C).", "HSE06+D3(BJ) single point of a cluster on its slab, with the search for lower states, in the DFT code, 2 runs (52 atoms): 4,791 to 5,118 s each on 32 vCPUs (Intel Xeon).", "r²SCAN+rVV10 single points of a cluster lifted off its slab, with the search for lower states, in the DFT code, 2 runs (4 atoms): 301 to 307 s each on 8 vCPUs (AMD EPYC).", "PBEsol points that relax a cluster, with the search for lower states, in the DFT code (52 atoms): 519 s on 16 vCPUs (Intel Xeon).", "rev-vdW-DF2 points that relax a cluster, with the search for lower states, in the DFT code (52 atoms): 192 s on 16 vCPUs (AMD EPYC)."]}